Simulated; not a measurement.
{"material": "P-6m2 NbN(10-10) on P6₃/mmc Na₃Sb(0001)", "family": "metals on semiconductors and insulators", "design": {"substrate": "Na3Sb", "film": "NbN P-6m2", "fit": 1}, "method": "One abrupt interface between two stoichiometric slabs in vacuum, at 0 K, with the film strained to the substrate. Indices are on the axes of each space group's standard setting. Each crystal was relaxed beforehand in r²SCAN+rVV10 in VASP. The learned potential PET-MAD ranked its faces and endings, and with D3 chose the arrangement, and but for magnetic metals and some other magnets set the film's thinning and inner displacements and each slab's far face, which DFT holds as they are. r²SCAN+rVV10 in our DFT code (PAW, 480 eV, dipole correction) relaxed up to 6 Å on each side of the interface, and the same atoms of each slab alone, for up to three pairs of endings. The values are those of the pair with the highest work of separation less the cost of its two cuts, which is the potential's less what the bare slabs gain in DFT. Band edges are those of the unstrained bulk crystals in HSE06, plus any spin–orbit shift from r²SCAN in VASP, lined up by the atoms' potentials in each slab's middle, and followed to the interface along any field there.", "check_against_measurements": {"summary": "The barriers were compared with published measurements on 249 pairs, whatever face was measured and with a pair's two barriers related by its measured gap, and were 0.45 eV off for electrons and 0.53 for holes (root mean square), with the largest misses on wide gaps. Their differences between two substrates under one metal beat predicting none, though for electrons only narrowly without the gaps of over 5 eV, but those between two metals on one substrate didn't: they were 0.44 eV off against 0.38, though 70% of those measured at 0.2 eV or more had the right sign. The works were compared with those of 62 pairs, mostly from liquid drops on ceramics or glass and then raised by 28% (the median by which the solid metals' calculated surface energies exceed their liquids' measured surface tensions), and were 0.76 J/m² too high on average, most of all on nitrides, SiC and diamond, and their differences were worse than predicting none (1.04 against 0.54 J/m²). The dipole is unchecked. Where two metals' barriers were calculated to differ by 0.65 eV or more, the measured difference was typically a third of that, so a ranking of metals is the calculation's, and may not hold in real contacts. The 25 electron barriers that were calculated at 0.6 eV or less, with 1.5 eV or more for holes, were 0.5 eV too low on average. About a fifth of the library was added after this comparison: most of its magnets, ordered alloys and semimetals, every crystal of over 24 atoms, and those with Pr, Nd or a noble gas. Eleven electron barriers with those metals, seven of them Cr's, were then 0.77 eV off, or 0.43 without Cr on BN, which was 2.2 eV too low. Three more were stopped unfinished.", "properties": {"electron barrier": {"bar": "missed, with an error in a change of substrate of 0.63 eV, against a bar of 0.40 and 1.31 for predicting no change", "least_change_taken_as_resolved": "0.65 eV"}, "hole barrier": {"bar": "missed, with an error in a change of substrate of 0.80 eV, against a bar of 0.40 and 1.71 for predicting no change", "least_change_taken_as_resolved": "0.8 eV"}}, "failed": {"a barrier's change between two metals on one substrate": "an error of 0.44 eV, against a bar of 0.40 and 0.38 for predicting no change", "work of separation": "an error in a change of 1.04 J/m², against a bar of 0.45 and 0.54 for predicting no change"}}, "warnings": ["Nothing tests how far the two crystals would react in time, or whether this interface could be grown. Other faces, endings or oxygen contents can give very different values."], "caution": "Some of these results are doubtful; see the notes after them.", "substrate": {"formula": "Na3Sb", "space_group": "P6_3/mmc", "lattice_lengths_A": [5.298, 5.298, 9.427], "face": "(0001)", "cells_in_the_ending": 1, "outer_planes_before_relaxing": "Na, NaSb at 1.6 Å", "on_the_relaxed_bare_face": "each element's outermost atom lies at a depth of 0.0 Å for Na and 1.4 Å for Sb", "hse06_gap_eV": 0.89, "r2scan_rvv10_gap_without_spin_orbit_coupling_eV": 0.99, "spin_orbit_coupling_included": true, "bare_ionisation_energy_eV": 3.04, "bare_electron_affinity_eV": 2.15}, "film": {"formula": "NbN", "space_group": "P-6m2", "lattice_lengths_A": [2.948, 2.948, 2.873], "face": "(10-10)", "cells_in_the_ending": 1, "outer_planes_before_relaxing": "N, Nb at 0.9 Å, N at 2.6 Å", "on_the_relaxed_bare_face": "each element's outermost atom lies at a depth of 0.0 Å for N and 0.6 Å for Nb", "note": "The lattice lengths are the unstrained crystal's, and the bare levels the strained film's.", "bare_work_function_eV": 5.58}, "fit": "15 cells of NbN(10-10) on 5 of Na₃Sb(0001), with [1-211] along [1-100], in 121.5 Å² and 250 atoms; the film is strained by −1.0% and −3.3% in the plane and +1.2% along its normal", "values": {"electron_barrier_eV": 0.89, "hole_barrier_eV": -0.0, "work_of_separation_J_per_m2": 0.67, "shortest_distance_across_A": 2.37, "interface_dipole_eV": 2.54}, "standard_errors": {"electron_barrier_eV": 0.2, "hole_barrier_eV": 0.2, "interface_dipole_eV": 0.2}, "definitions": {"electron_barrier_eV": "The substrate's conduction edge less the Fermi level.", "hole_barrier_eV": "The Fermi level less the substrate's valence edge.", "work_of_separation_J_per_m2": "The energy to part the interface into two relaxed slabs, with the film still strained.", "shortest_distance_across_A": "The shortest distance between an atom of the substrate and one of the film.", "interface_dipole_eV": "How far joining raises the film's levels against the substrate's, from where a common vacuum level puts them.", "standard_errors": "Rough allowances for tied endings, a field in a slab, charge in r²SCAN's bands or a semimetal's gap on the k-mesh. They aren't statistical, and leave out the method's own error."}, "search": ["the learned potential PET-MAD, with D3's dispersion, relaxed 32 placings, and has a work of separation of 0.84 J/m² for this one", "Na₃Sb ends, before relaxing and in one cell of its face, in Na, NaSb at 1.6 Å", "NbN ends, before relaxing and in one cell of its face, in N, Nb at 0.9 Å, N at 2.6 Å"], "other_endings": [], "bonding": "shortest distance across 2.37 Å (N–Na, the film's atom first); contacts within 1.17 times their covalent radii and 0.7 Å of both atoms' shortest: N–Na 7.4 per nm² at 2.37–2.76 Å, Nb–Na 2.5 per nm² at 3.19–3.50 Å", "structure": {"cell_A": [[0.0, 9.177, 0.0], [-13.245, -4.588, 0.0], [0.0, 0.0, 50.4]], "symbols": "Na Na Sb Na Na Na Sb Na Na Na Sb Na Na Na Sb Na Na Na Sb Na Na Na Sb Na Na Na Sb Na Na Na Sb Na Na Na Sb Na Na Na Sb Na Na Na Sb Na Na Na Sb Na Na Na Sb Na Na Na Sb Na Na Na Sb Na Na Na Sb Na Na Na Sb Na Na Na Sb Na Na Na Sb Na Na Na Sb Na Na Na Sb Na Na Na Sb Na Na Na Sb Na Na Na Sb Na Na Na Sb Na Nb N Nb N Nb N Nb N Nb N Nb N Nb N Nb N Nb N Nb N Nb N Nb N Nb N Nb N Nb N Nb N Nb N Nb N Nb N Nb N Nb N Nb N Nb N Nb N Nb N Nb N Nb N Nb N Nb N Nb N Nb N Nb N Nb N Nb N Nb N Nb N Nb N Nb N Nb N Nb N Nb N Nb N Nb N Nb N Nb N Nb N Nb N Nb N Nb N Nb N Nb N Nb N Nb N Nb N Nb N Nb N Nb N Nb N Nb N Nb N Nb N Nb N Nb N Nb N Nb N Nb N Nb N Nb N Nb N Nb N Nb N Nb N Nb N Nb N Nb N", "substrate_atoms": 100, "positions_from_the_learned_potential_A": [[-10.59, 3.06, 7.67], [-10.59, 0.0, 9.22], [-7.95, 1.53, 9.06], [-10.6, 3.06, 10.73], [-7.95, 1.53, 12.25], [-10.6, -0.0, 13.82], [-10.6, 3.06, 13.82], [-7.95, 1.53, 15.39], [-10.6, 3.06, 16.96], [-10.6, -0.0, 18.53], [-7.95, 1.53, 18.53], [-10.6, 3.06, 20.1], [-7.95, 1.53, 21.68], [-10.6, -0.0, 23.25], [-10.6, 3.06, 23.25], [-7.95, 1.58, 24.78], [-10.85, 2.91, 26.58], [-10.27, 0.22, 29.23], [-7.95, 1.68, 27.8], [-9.83, 3.61, 29.55], [-5.29, 3.06, 7.67], [-5.29, 0.0, 9.22], [-2.65, 1.53, 9.06], [-5.3, 3.06, 10.73], [-2.65, 1.53, 12.25], [-5.3, -0.0, 13.82], [-5.3, 3.06, 13.82], [-2.65, 1.53, 15.39], [-5.3, 3.06, 16.96], [-5.3, -0.0, 18.53], [-2.65, 1.53, 18.53], [-5.3, 3.06, 20.1], [-2.65, 1.53, 21.68], [-5.3, -0.0, 23.25], [-5.3, 3.06, 23.25], [-2.57, 1.46, 24.89], [-5.06, 2.89, 26.55], [-5.66, -0.07, 29.16], [-2.62, 1.42, 28.03], [-5.93, 3.39, 29.49], [-7.94, -1.53, 7.67], [-7.94, 4.59, 9.22], [-5.3, 6.12, 9.06], [-7.95, -1.53, 10.73], [-5.3, 6.12, 12.25], [-7.95, 4.59, 13.82], [-7.95, -1.53, 13.82], [-5.3, 6.12, 15.39], [-7.95, -1.53, 16.96], [-7.95, 4.59, 18.53], [-5.3, 6.12, 18.53], [-7.95, -1.53, 20.1], [-5.3, 6.12, 21.68], [-7.95, 4.59, 23.25], [-7.95, -1.53, 23.25], [-5.26, 6.14, 24.83], [-7.99, -1.21, 26.53], [-7.94, 4.63, 26.91], [-5.31, 6.09, 27.86], [-7.95, -2.56, 29.47], [-13.24, -1.53, 7.67], [-13.24, -4.59, 9.22], [-10.59, -3.06, 9.06], [-13.24, -1.53, 10.73], [-10.6, -3.06, 12.25], [0.0, 0.0, 13.82], [-0.0, 3.06, 13.82], [-10.6, -3.06, 15.39], [-0.0, 3.06, 16.96], [0.0, 0.0, 18.53], [-10.6, -3.06, 18.53], [-0.0, 3.06, 20.1], [-10.6, -3.06, 21.68], [0.0, 0.0, 23.25], [-0.0, 3.06, 23.25], [-10.63, -3.05, 24.82], [-0.0, 3.03, 26.47], [-13.16, 4.47, 29.2], [-10.59, -3.03, 27.85], [-13.02, -1.49, 29.38], [-2.64, 7.65, 7.67], [-2.64, 4.59, 9.22], [-13.24, 1.53, 9.06], [-2.65, 7.65, 10.73], [-0.0, 6.12, 12.25], [-2.65, 4.59, 13.82], [-2.65, 7.65, 13.82], [-0.0, 6.12, 15.39], [-2.65, 7.65, 16.96], [-2.65, 4.59, 18.53], [-0.0, 6.12, 18.53], [-2.65, 7.65, 20.1], [-0.0, 6.12, 21.68], [-2.65, 4.59, 23.25], [-2.65, 7.65, 23.25], [-0.08, 6.07, 24.87], [-2.67, 7.62, 26.52], [-2.72, 4.36, 29.16], [-0.08, 6.02, 27.98], [-2.79, 7.55, 29.51], [-2.37, -0.41, 42.73], [-4.14, -1.32, 41.84], [-2.81, 7.39, 40.15], [-4.58, 6.48, 39.28], [-2.37, -0.41, 37.56], [-4.14, -1.32, 36.69], [-2.81, 7.39, 34.98], [-4.58, 6.48, 34.1], [-3.26, 6.01, 32.36], [-4.12, -1.32, 31.65], [-5.02, 0.51, 42.73], [-6.79, -0.41, 41.84], [-5.46, -0.87, 40.15], [-7.23, -1.78, 39.28], [-5.02, 0.51, 37.56], [-6.79, -0.41, 36.69], [-5.46, -0.87, 34.97], [-7.22, -1.78, 34.1], [-5.9, 6.93, 32.34], [-6.78, -0.42, 31.64], [-4.14, 3.26, 42.73], [-5.91, 2.35, 41.84], [-4.58, 1.89, 40.15], [-6.35, 0.97, 39.28], [-4.14, 3.26, 37.56], [-5.9, 2.35, 36.69], [-4.58, 1.88, 34.98], [-6.35, 0.97, 34.09], [-5.01, 0.51, 32.37], [-5.9, 2.35, 31.67], [-3.26, 6.02, 42.73], [-5.02, 5.1, 41.84], [-3.7, 4.64, 40.15], [-5.46, 3.72, 39.28], [-3.25, 6.02, 37.56], [-5.02, 5.1, 36.69], [-3.69, 4.64, 34.97], [-5.46, 3.72, 34.11], [-4.14, 3.26, 32.37], [-5.03, 5.07, 31.66], [-8.55, -1.32, 42.73], [-10.32, -2.24, 41.84], [-9.0, -2.7, 40.15], [-10.76, -3.62, 39.28], [-8.55, -1.32, 37.56], [-10.32, -2.24, 36.69], [-8.99, -2.7, 34.98], [-10.76, -3.62, 34.11], [-9.44, 5.1, 32.38], [-10.31, -2.24, 31.68], [-7.67, 1.43, 42.73], [-9.44, 0.51, 41.84], [-8.11, 0.05, 40.15], [-9.88, -0.87, 39.28], [-7.67, 1.43, 37.56], [-9.43, 0.51, 36.69], [-8.11, 0.05, 34.97], [-9.88, -0.87, 34.12], [-8.56, -1.32, 32.38], [-9.45, 0.5, 31.66], [-6.79, 4.18, 42.73], [-8.56, 3.26, 41.84], [-7.23, 2.8, 40.15], [-9.0, 1.89, 39.28], [-6.79, 4.18, 37.56], [-8.55, 3.27, 36.69], [-7.23, 2.8, 34.97], [-8.99, 1.88, 34.1], [-7.67, 1.43, 32.32], [-8.56, 3.27, 31.66], [-5.9, 6.93, 42.73], [-7.67, 6.02, 41.84], [-6.35, 5.56, 40.15], [-8.11, 4.64, 39.28], [-5.9, 6.94, 37.56], [-7.67, 6.02, 36.69], [-6.34, 5.56, 34.98], [-8.11, 4.64, 34.12], [-6.79, 4.18, 32.39], [-7.68, 6.01, 31.7], [-12.09, -3.16, 42.73], [-0.61, 0.51, 41.84], [-12.53, 4.64, 40.15], [-1.05, 8.31, 39.28], [-12.08, -3.16, 37.56], [-0.6, 0.51, 36.69], [-12.53, 4.64, 34.98], [-1.04, 8.31, 34.1], [-12.97, 3.25, 32.36], [-0.59, 0.5, 31.65], [-11.2, -0.41, 42.73], [-12.97, -1.32, 41.84], [-11.64, -1.78, 40.15], [-0.17, 1.89, 39.28], [-11.2, -0.41, 37.56], [-12.97, -1.32, 36.69], [-11.65, -1.79, 34.98], [-0.16, 1.88, 34.09], [-12.08, -3.17, 32.36], [-12.97, -1.33, 31.68], [-10.32, 2.35, 42.73], [-12.09, 1.43, 41.84], [-10.76, 0.97, 40.15], [-12.53, 0.05, 39.28], [-10.32, 2.35, 37.56], [-12.08, 1.43, 36.69], [-10.76, 0.97, 34.98], [-12.53, 0.05, 34.1], [-11.21, -0.42, 32.38], [-12.08, 1.42, 31.68], [-9.44, 5.1, 42.73], [-11.2, 4.18, 41.84], [-9.88, 3.72, 40.15], [-11.64, 2.81, 39.28], [-9.44, 5.1, 37.56], [-11.2, 4.18, 36.69], [-9.88, 3.72, 34.98], [-11.65, 2.8, 34.11], [-10.33, 2.33, 32.38], [-11.2, 4.16, 31.66], [-1.49, 2.35, 42.73], [-3.26, 1.43, 41.84], [-1.93, 0.97, 40.15], [-3.7, 0.05, 39.28], [-1.49, 2.35, 37.56], [-3.25, 1.43, 36.69], [-1.93, 0.97, 34.98], [-3.7, 0.05, 34.11], [-2.37, -0.4, 32.38], [-3.26, 1.42, 31.7], [-0.61, 5.1, 42.73], [-2.37, 4.18, 41.84], [-1.05, 3.72, 40.15], [-2.81, 2.81, 39.28], [-0.61, 5.1, 37.56], [-2.37, 4.18, 36.69], [-1.05, 3.72, 34.97], [-2.81, 2.8, 34.1], [-1.5, 2.33, 32.35], [-2.38, 4.18, 31.65], [-12.97, 3.26, 42.73], [-1.49, 6.93, 41.84], [-0.17, 6.48, 40.15], [-1.93, 5.56, 39.28], [-12.97, 3.26, 37.56], [-1.49, 6.94, 36.69], [-0.17, 6.47, 34.97], [-1.93, 5.55, 34.09], [-0.61, 5.1, 32.34], [-1.51, 6.94, 31.66]], "relaxed_positions_A": [[-10.59, 3.06, 7.67], [-10.59, 0.0, 9.22], [-7.95, 1.53, 9.06], [-10.6, 3.06, 10.73], [-7.95, 1.53, 12.25], [-10.6, 0.0, 13.82], [-10.6, 3.06, 13.82], [-7.95, 1.53, 15.39], [-10.6, 3.06, 16.96], [-10.6, 0.0, 18.53], [-7.95, 1.53, 18.53], [-10.6, 3.06, 20.1], [-7.95, 1.53, 21.68], [-10.6, 0.0, 23.25], [-10.6, 3.06, 23.25], [-7.95, 1.6, 24.73], [-10.85, 2.92, 26.49], [-10.27, 0.18, 29.12], [-7.93, 1.71, 27.76], [-9.78, 3.61, 29.55], [-5.29, 3.06, 7.67], [-5.29, 0.0, 9.22], [-2.65, 1.53, 9.06], [-5.3, 3.06, 10.73], [-2.65, 1.53, 12.25], [-5.3, 0.0, 13.82], [-5.3, 3.06, 13.82], [-2.65, 1.53, 15.39], [-5.3, 3.06, 16.96], [-5.3, 0.0, 18.53], [-2.65, 1.53, 18.53], [-5.3, 3.06, 20.1], [-2.65, 1.53, 21.68], [-5.3, 0.0, 23.25], [-5.3, 3.06, 23.25], [-2.57, 1.45, 24.83], [-5.03, 2.9, 26.45], [-5.6, -0.05, 29.02], [-2.57, 1.37, 27.98], [-5.93, 3.4, 29.49], [-7.94, -1.53, 7.67], [-7.94, 4.59, 9.22], [-5.3, 6.12, 9.06], [-7.95, -1.53, 10.73], [-5.3, 6.12, 12.25], [-7.95, 4.59, 13.82], [-7.95, -1.53, 13.82], [-5.3, 6.12, 15.39], [-7.95, -1.53, 16.96], [-7.95, 4.59, 18.53], [-5.3, 6.12, 18.53], [-7.95, -1.53, 20.1], [-5.3, 6.12, 21.68], [-7.95, 4.59, 23.25], [-7.95, -1.53, 23.25], [-5.26, 6.15, 24.79], [-8.01, -1.19, 26.44], [-7.92, 4.66, 26.81], [-5.27, 6.1, 27.85], [-7.92, -2.55, 29.47], [-13.24, -1.53, 7.67], [-13.24, -4.59, 9.22], [-10.59, -3.06, 9.06], [-13.24, -1.53, 10.73], [-10.6, -3.06, 12.25], [0.0, 0.0, 13.82], [0.0, 3.06, 13.82], [-10.6, -3.06, 15.39], [0.0, 3.06, 16.96], [0.0, 0.0, 18.53], [-10.6, -3.06, 18.53], [0.0, 3.06, 20.1], [-10.6, -3.06, 21.68], [0.0, 0.0, 23.25], [0.0, 3.06, 23.25], [-10.64, -3.05, 24.79], [-0.0, 3.04, 26.4], [-13.13, 4.46, 29.04], [-10.58, -3.01, 27.85], [-13.06, -1.51, 29.38], [-2.64, 7.65, 7.67], [-2.64, 4.59, 9.22], [-13.24, 1.53, 9.06], [-2.65, 7.65, 10.73], [0.0, 6.12, 12.25], [-2.65, 4.59, 13.82], [-2.65, 7.65, 13.82], [0.0, 6.12, 15.39], [-2.65, 7.65, 16.96], [-2.65, 4.59, 18.53], [0.0, 6.12, 18.53], [-2.65, 7.65, 20.1], [0.0, 6.12, 21.68], [-2.65, 4.59, 23.25], [-2.65, 7.65, 23.25], [-0.07, 6.07, 24.83], [-2.66, 7.62, 26.44], [-2.71, 4.35, 29.05], [-0.08, 5.99, 27.97], [-2.76, 7.54, 29.52], [-2.38, -0.41, 42.79], [-4.14, -1.32, 41.9], [-2.82, 7.39, 40.21], [-4.59, 6.48, 39.34], [-2.38, -0.41, 37.62], [-4.14, -1.32, 36.75], [-2.82, 7.39, 35.03], [-4.58, 6.48, 34.15], [-3.26, 6.01, 32.43], [-4.12, -1.32, 31.74], [-5.03, 0.51, 42.79], [-6.79, -0.41, 41.9], [-5.47, -0.87, 40.21], [-7.23, -1.78, 39.34], [-5.03, 0.51, 37.62], [-6.79, -0.41, 36.75], [-5.47, -0.86, 35.02], [-7.23, -1.78, 34.15], [-5.9, 6.94, 32.4], [-6.79, -0.41, 31.71], [-4.14, 3.26, 42.79], [-5.91, 2.35, 41.9], [-4.58, 1.89, 40.21], [-6.35, 0.97, 39.34], [-4.14, 3.26, 37.62], [-5.91, 2.35, 36.75], [-4.58, 1.89, 35.03], [-6.35, 0.97, 34.14], [-5.02, 0.51, 32.43], [-5.9, 2.36, 31.74], [-3.26, 6.02, 42.79], [-5.03, 5.1, 41.9], [-3.7, 4.64, 40.21], [-5.47, 3.72, 39.34], [-3.26, 6.02, 37.62], [-5.02, 5.1, 36.75], [-3.7, 4.64, 35.03], [-5.47, 3.72, 34.17], [-4.14, 3.26, 32.44], [-5.03, 5.08, 31.77], [-8.56, -1.32, 42.79], [-10.33, -2.24, 41.9], [-9.0, -2.7, 40.21], [-10.77, -3.62, 39.34], [-8.56, -1.32, 37.62], [-10.32, -2.24, 36.75], [-9.0, -2.7, 35.03], [-10.77, -3.62, 34.16], [-9.44, 5.11, 32.44], [-10.31, -2.23, 31.79], [-7.68, 1.43, 42.79], [-9.44, 0.51, 41.9], [-8.12, 0.05, 40.21], [-9.88, -0.87, 39.34], [-7.67, 1.43, 37.62], [-9.44, 0.51, 36.75], [-8.11, 0.06, 35.02], [-9.88, -0.86, 34.17], [-8.56, -1.31, 32.44], [-9.46, 0.5, 31.74], [-6.79, 4.18, 42.79], [-8.56, 3.26, 41.9], [-7.23, 2.8, 40.21], [-9.0, 1.89, 39.34], [-6.79, 4.18, 37.62], [-8.56, 3.27, 36.75], [-7.23, 2.8, 35.03], [-9.0, 1.89, 34.15], [-7.68, 1.43, 32.38], [-8.57, 3.28, 31.74], [-5.91, 6.93, 42.79], [-7.68, 6.02, 41.9], [-6.35, 5.56, 40.21], [-8.12, 4.64, 39.34], [-5.91, 6.93, 37.62], [-7.67, 6.02, 36.75], [-6.35, 5.56, 35.03], [-8.12, 4.64, 34.17], [-6.79, 4.19, 32.45], [-7.68, 6.02, 31.76], [-12.09, -3.16, 42.79], [-0.61, 0.51, 41.9], [-12.53, 4.64, 40.21], [-1.05, 8.31, 39.34], [-12.09, -3.16, 37.62], [-0.61, 0.51, 36.75], [-12.53, 4.64, 35.03], [-1.05, 8.31, 34.16], [-12.97, 3.25, 32.41], [-0.6, 0.5, 31.73], [-11.21, -0.41, 42.79], [-12.97, -1.32, 41.9], [-11.65, -1.78, 40.21], [-0.17, 1.89, 39.34], [-11.21, -0.41, 37.62], [-12.97, -1.32, 36.75], [-11.65, -1.78, 35.03], [-0.17, 1.89, 34.15], [-12.08, -3.17, 32.41], [-12.96, -1.33, 31.74], [-10.32, 2.35, 42.79], [-12.09, 1.43, 41.9], [-10.77, 0.97, 40.21], [-12.53, 0.05, 39.34], [-10.32, 2.35, 37.62], [-12.09, 1.43, 36.75], [-10.76, 0.97, 35.03], [-12.53, 0.05, 34.16], [-11.21, -0.41, 32.44], [-12.07, 1.43, 31.78], [-9.44, 5.1, 42.79], [-11.21, 4.18, 41.9], [-9.88, 3.72, 40.21], [-11.65, 2.8, 39.34], [-9.44, 5.1, 37.62], [-11.21, 4.18, 36.75], [-9.88, 3.72, 35.03], [-11.65, 2.81, 34.16], [-10.33, 2.34, 32.45], [-11.2, 4.17, 31.74], [-1.49, 2.35, 42.79], [-3.26, 1.43, 41.9], [-1.94, 0.97, 40.21], [-3.7, 0.05, 39.34], [-1.49, 2.35, 37.62], [-3.26, 1.43, 36.75], [-1.93, 0.97, 35.03], [-3.7, 0.05, 34.17], [-2.37, -0.39, 32.44], [-3.27, 1.43, 31.8], [-0.61, 5.1, 42.79], [-2.38, 4.18, 41.9], [-1.05, 3.72, 40.21], [-2.82, 2.8, 39.34], [-0.61, 5.1, 37.62], [-2.38, 4.18, 36.75], [-1.05, 3.72, 35.02], [-2.81, 2.81, 34.16], [-1.5, 2.34, 32.4], [-2.39, 4.18, 31.72], [-12.97, 3.26, 42.79], [-1.5, 6.93, 41.9], [-0.17, 6.48, 40.21], [-1.94, 5.56, 39.34], [-12.97, 3.26, 37.62], [-1.49, 6.94, 36.75], [-0.17, 6.47, 35.02], [-1.93, 5.56, 34.15], [-0.61, 5.11, 32.39], [-1.51, 6.95, 31.74]], "largest_force_eV_per_A": 0.052}, "notes_on_the_results": {"known_limit": "Against measurements of liquid metals on crystals with a gap, this method's works of separation did worse than predicting no change. They are those of ideal, clean faces, and can be many times the measured ones, above all on diamond, SiC and nitrides. ", "warnings": ["The Fermi level has reached r²SCAN's own valence band, whose carriers hold it back, so the barriers are less sure. The edges are read just behind the relaxed atoms.", "A negative barrier's size isn't reliable, since the edges were corrected after the charge had settled, and the k-mesh misses the band's extremum. It means that there is little or no barrier, and that the other is about the gap.", "The joined cell has rearranged, moving an atom of Na in Na₃Sb by 1.2 Å, and another search could end elsewhere."]}, "run_times": ["structure search with the learned potential PET-MAD and D3 (250 atoms): 440 s on 16 vCPUs (AMD EPYC).", "r²SCAN+rVV10 potentials and edges of a bulk crystal in our DFT code (8 atoms): 9 s on 16 vCPUs (AMD EPYC).", "HSE06 band edges of a bulk crystal in our DFT code (8 atoms): 10 s on 16 vCPUs (AMD EPYC).", "r²SCAN+rVV10 relaxation of a slab in our DFT code, 3 runs (100 to 250 atoms): 61 to 1,478 s each on 16 vCPUs (AMD EPYC).", "r²SCAN+rVV10 single point of a slab in our DFT code (250 atoms): 499 s on 60 vCPUs (Intel Xeon).", "r²SCAN+rVV10 single point of a slab in our DFT code, 2 runs (100 to 150 atoms): 206 to 213 s each on 16 vCPUs (AMD EPYC)."]}